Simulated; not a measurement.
{"formula": "YCu4Al8Si", "space_group": "I4/mmm", "property": "Bader charges", "method": {"name": "r²SCAN, with Bader's analysis of the density", "program": "our DFT code", "known_error": "In our tests on over 100 crystals, our DFT code's and VASP's mean charges of an element differed by 0.01 e in the median, and by about 0.3 e at most, in perchlorates, where our DFT code's match a calculation with all the electrons."}, "notes": ["Sites are numbered by element in the order of the structure's list, and are given only where an element's atoms differ by 0.05 e or more.", "A Bader charge is not an oxidation state: in a salt it's usually smaller, and in an alloy it also counts how the atoms share the space.", "Our own script averages the atoms' charges, and gives any maximum of the density on a bond between two like atoms of a non-metal or metalloid to those atoms.", "Electrons between the atoms, as in an electride, count as an atom's unless the density has a maximum there."], "values": {"mean_charges_e": {"Y": 1.66, "Cu": -2.92, "Al": 1.53, "Si": -2.24}, "charges_of_unlike_sites_e": {"Cu1": -3.07, "Cu2": -3.15, "Cu3": -2.27, "Cu4": -3.14, "Al1": 1.49, "Al2": 1.57}, "mean_basin_volumes_Å3": {"Y": 15.8, "Cu": 27.4, "Al": 9.2, "Si": 27.8}}, "structure": {"cell": {"a": 5.76, "c": 27.355}, "sites": [["Y", "4d", 0, 0.5, 0.25], ["Cu", "2a", 0, 0, 0], ["Cu", "2b", 0, 0, 0.5], ["Cu", "4e", 0, 0, 0.207], ["Cu", "8g", 0, 0.5, 0.1044], ["Al", "16m", 0.2459, 0.2459, 0.1551], ["Al", "16m", 0.2498, 0.2498, 0.4478], ["Si", "4e", 0, 0, 0.2892]], "relaxed_in": "r²SCAN", "starting_structure": "a guess, made by putting other elements into another crystal's structure, and relaxing or resizing it with learned potentials"}, "ground_state": {"method": "r²SCAN", "program": "our DFT code", "energy_above_hull_meV_per_atom": 0, "magnetic_order": "none"}, "run_times": {"this_property": ["Our DFT code, r²SCAN single point with Bader charges (28 atoms, 243 k-points): 30 s on 16 vCPUs (AMD EPYC)."]}}